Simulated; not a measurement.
{"property": "segregation of a dopant, solute or vacancy to a planar fault", "host": "BAs", "host_structure": "zinc-blende", "fault": "coherent twin boundary on (1 1 1)", "guest": "Mn on a site of B, at a charge of −1", "series": ["Guests on sites of B at the coherent twin boundary on (1 1 1) in zinc-blende BAs"], "definition": "A segregation energy is that of the cell with the guest at a site, less that with it at the reference, 7.3 Å from the fault's middle. A negative one means that the fault binds the guest. The twin is a rotated one, which keeps the crystal's polarity. The cell has a uniform background of opposite charge, and no free carriers. The record is for this charge alone, which needn't be the stable one. The fault is polar: in r²SCAN an electron's potential energy steps by −0.027 eV across it, as the height rises towards the cation face. So a negative guest lies 0.027 eV higher anywhere below the fault, until free carriers screen the step. Its energies are shifted to count from the crystal on the other side, with the repeated cell's own field taken out. Every method takes r²SCAN's step, so they agree more than they otherwise would.", "method": "r²SCAN, with plane waves and PAW, in a fixed periodic cell of 288 sites, in which the faults lie 17 Å apart and the guest 11.7 Å from its images. The learned potential PET-MAD, which knows no charge, relaxed 24 starts, with the guest or its neighbours pushed off each site. r²SCAN relaxed every atom, from each ideal site, shaken and without symmetry. The plane waves faded out smoothly about a cutoff of 480 eV, with Gaussian smearing of 0.01 eV, and energies are taken to zero width. The k-mesh was 2×2×1, shifted off Γ. The DFT code's search for lower electronic states ran on each final structure, and included magnetic ones. HSE06 and PBEsol repeated the main sites as single points on r²SCAN's structures, at 360 and 360 eV. The structures were scaled by 0.997 for PBEsol, which brings the pure host to that functional's own volume. There is no spin–orbit coupling, and no vibration or temperature. Neighbours are listed out to 2.53 Å, or to 1.22 times the nearest one's distance if that is more.", "known_errors": "No segregation energy has been checked against a measurement. Wider or longer cells moved ten guests' energies by 0.003 eV (3%) on average, and at most by 0.019. A search with about three times the starts, and harder shakes, changed one of 32 cases drawn at random by over 0.01 eV: an interstitial H, by 0.08. None of those guests had a lone pair.", "segregation_energy_on_the_site_nearest_the_fault's_middle_eV": {"r2SCAN": -0.112, "HSE06": -0.098, "PBEsol": -0.108}, "agreement": "The methods agree on the sign. They span 0.014, or 13% of their mean size.", "sites": [{"height_ang": -1.05, "segregation_energy_eV": {"r2SCAN": -0.112, "HSE06": -0.098, "PBEsol": -0.108}, "r2SCAN": {"without_the_guest": {"stacking": "hexagonal", "neighbours_ang": "3 As at 2.072, 1 As at 2.093", "bader_charge_e": 0.2}, "neighbours_ang": "4 As at 2.311", "move_off_the_site_ang": 0.04, "bader_charge_e": 0.79, "moment_muB": 3.98, "gap_on_a_mesh_that_misses_the_band_edges_eV": 0.82}}, {"height_ang": 1.74, "segregation_energy_eV": {"r2SCAN": -0.1, "HSE06": -0.104, "PBEsol": -0.081}, "r2SCAN": {"without_the_guest": {"stacking": "cubic", "neighbours_ang": "1 As at 2.068, 3 As at 2.073", "bader_charge_e": 0.21}, "neighbours_ang": "4 As at 2.318", "move_off_the_site_ang": 0.01, "bader_charge_e": 0.81, "moment_muB": 4.0, "gap_on_a_mesh_that_misses_the_band_edges_eV": 0.8}}, {"height_ang": -3.81, "segregation_energy_eV": {"r2SCAN": 0.067}, "r2SCAN": {"without_the_guest": {"stacking": "cubic", "neighbours_ang": "4 As at 2.071", "bader_charge_e": 0.21}, "neighbours_ang": "4 As at 2.305", "move_off_the_site_ang": 0.03, "bader_charge_e": 0.79, "moment_muB": 3.98, "gap_on_a_mesh_that_misses_the_band_edges_eV": 0.79}}, {"height_ang": 4.5, "segregation_energy_eV": {"r2SCAN": 0.016}, "r2SCAN": {"without_the_guest": {"stacking": "cubic", "neighbours_ang": "4 As at 2.072", "bader_charge_e": 0.21}, "neighbours_ang": "4 As at 2.308", "move_off_the_site_ang": 0.02, "bader_charge_e": 0.79, "moment_muB": 3.99, "gap_on_a_mesh_that_misses_the_band_edges_eV": 0.8}}, {"height_ang": -6.57, "segregation_energy_eV": {"r2SCAN": 0.028}, "r2SCAN": {"without_the_guest": {"stacking": "cubic", "neighbours_ang": "4 As at 2.072", "bader_charge_e": 0.21}, "neighbours_ang": "4 As at 2.308", "move_off_the_site_ang": 0.01, "bader_charge_e": 0.79, "moment_muB": 3.98, "gap_on_a_mesh_that_misses_the_band_edges_eV": 0.79}}, {"height_ang": 7.26, "role": "the reference", "stands_at_eV": 0.0, "r2SCAN": {"without_the_guest": {"stacking": "cubic", "neighbours_ang": "4 As at 2.072", "bader_charge_e": 0.21}, "neighbours_ang": "4 As at 2.308", "move_off_the_site_ang": 0.01, "bader_charge_e": 0.79, "moment_muB": 3.98, "gap_on_a_mesh_that_misses_the_band_edges_eV": 0.79}}], "clean_fault_r2SCAN": {"energy_mJ_per_m2": 15.8, "expansion_along_the_normal_ang": 0.021, "volume_for_each_site_ang3": 13.71}, "perfect_crystal_r2SCAN": {"space_group": "F-43m (216)", "unstrained_cell_to_which_the_indices_refer": {"a_ang": 4.785, "b_ang": 4.785, "c_ang": 4.785, "alpha": 90.0, "beta": 90.0, "gamma": 90.0}, "bulk_modulus_at_fixed_shape_and_sites_GPa": 141, "unstrained_gap_eV": 1.38}, "structures_r2SCAN": {"about": "The atoms are those nearest the guest, in Å from it, with z along the fault's normal.", "cell_ang": [[10.15, -5.86, 0.0], [0.0, 11.72, 0.0], [0.0, 0.0, 33.19]], "at_a_height_of_-1.05_ang": ["Mn 0.000 0.000 0.000", "As 0.000 0.000 2.309", "As 1.875 1.082 -0.813", "As 0.000 -2.165 -0.812", "As -1.875 1.082 -0.812", "B 1.740 2.972 -0.051", "B 3.444 0.021 -0.051", "B -1.704 -2.993 -0.051", "B 1.704 -2.993 -0.051", "B -3.444 0.021 -0.051", "B -1.740 2.972 -0.051", "B 1.714 0.990 2.824", "B 0.000 -1.980 2.824", "B -1.715 0.990 2.824", "B 1.736 1.002 -2.851", "B 0.000 -2.004 -2.851", "B -1.736 1.002 -2.851"], "at_the_reference": ["Mn 0.000 0.000 0.000", "As 1.879 1.085 -0.789", "As 0.000 -2.169 -0.789", "As -1.879 1.085 -0.789", "As 0.000 0.000 2.309", "B -1.713 -0.989 2.818", "B 1.737 2.974 -0.028", "B 3.444 0.017 -0.028", "B -1.707 -2.991 -0.028", "B 1.714 -0.989 2.818", "B 1.708 -2.991 -0.028", "B -3.444 0.017 -0.028", "B 0.000 1.979 2.818", "B -1.736 2.974 -0.028", "B 0.000 -2.005 -2.828", "B -1.736 1.003 -2.828", "B 1.737 1.003 -2.828"]}, "run_times": ["r²SCAN relaxation of the perfect crystal, in the DFT code (2 atoms): 7 s on 8 vCPUs (AMD EPYC).", "r²SCAN relaxation of a fault, with single points of it and of the perfect crystal, in the DFT code, 2 runs (24 to 52 atoms): 37 to 193 s each on 16 vCPUs (AMD EPYC).", "a search of a guest's sites and forms on the learned potential PET-MAD (288 atoms): 212 s on 16 vCPUs (AMD EPYC).", "r²SCAN runs of the wide cell without a guest, in the DFT code, 2 runs (288 atoms): 150 to 292 s each on 16 vCPUs (AMD EPYC, Intel Xeon).", "r²SCAN relaxation and single point of a guest at one site, in the DFT code, 6 runs (288 atoms): 1,148 to 7,255 s each on 16 vCPUs (AMD EPYC, Intel Xeon).", "HSE06 single points on r²SCAN's structures, in the DFT code (288 atoms): 175 s on one H100.", "PBEsol search for the perfect crystal's volume, in the DFT code (2 atoms): 7 s on 8 vCPUs (AMD EPYC).", "PBEsol single points on r²SCAN's structures, in the DFT code, 3 runs (288 atoms): 610 to 841 s each on 16 vCPUs (AMD EPYC 9755, Intel Xeon 6975P-C)."]}